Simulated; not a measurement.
{"film": "amorphous In–Zn oxide (In:Zn = 1:3)", "defect": "one Cl in place of an O", "series": "Cl atoms in place of O in amorphous In–Zn oxide (In:Zn = 1:3), from site to site", "method": "Plane-wave PAW DFT in our DFT code, at the one k-point (¼, ¼, ¼) and at the film's own fixed lattice. r²SCAN found the structures, with the middle of a smooth cutoff at 330 eV in the searches and then at 540 eV. HSE06, DD-PBE0 and HISS are single points at those structures, at 510 eV. DD-PBE0 has 1/ε∞ = 0.252 of exact exchange, by the film's calculated ε∞, and HISS is a double range-separated hybrid. An even number of electrons was relaxed without spin, and then tested for a lower magnetic state in r²SCAN, but not in the hybrids. \"HSE06, relaxed\" is no single point, but has each structure converged again in HSE06. At each charge DFT relaxed starting structures about the site. Where a first round of those gave a form of the wanted sort, with an even number of electrons, a learned potential proposed more. The lowest form of that sort was taken, which needn't be the lowest in the cell. Where hops were searched, it then settled, step by step, into any lower minimum that it reaches with its charge kept, either over less than 0.2 eV or, if that minimum is no hop away, by a way no higher than its lowest hop. The film wasn't annealed about it. At +1 it's the ion Cl⁻ at the chosen O's site, or within 2.5 Å of it. At −1, r²SCAN searched for a form that traps two further electrons on metals, of which one lies within 4.2 Å of that site or of the ion. Where there is none, or the level (+1/−1) lies over the conduction edge, it's a shallow donor as far as this search shows, and any such trap is at most metastable. Its starts had the ion at or beside its site, so that form and level are for an ion that has had no time to diffuse away. Parting into a neutral vacancy and a distant ion is often lower, and is estimated apart, where both were calculated. That adds the vacancy's formation energy to that of the added ion that is its cell's lowest in r²SCAN, with no interaction or barrier. Charge 0 wasn't searched, since all three traps of one electron that we tested gave it to the band in a larger cell. A hop moves the defect by over 1.5 Å, or changes which anions are bonded to each other. It keeps its charge all the way, and in r²SCAN has a barrier back of at least 0.15 eV. Ways on which the charge leaves for a band weren't aimed at, and don't count. A move of under 2.5 Å counts only if the ion both loses a metal and gains one. Changing places with an O was hardly searched. A hop may only cross the void that it's in, and leaving that can take several times as much, so the lowest doesn't show how mobile it is. Its hops were aimed at places between the film's atoms. Most leave its own site vacant, though an O may move in. Those by way of a second vacancy, which may be far lower, weren't searched. A hop's barrier is r²SCAN's highest saddle over the start, with no zero-point energy or correction for images. Where it has several, those within 0.1 eV of that one were tested too, and some lower ones, as where its prefactor is large. Its rate adds the waiting time over any of them that lengthens the wait by a quarter or more in some method. An untested one may still be the slowest. A rate is along that one way, and counts no time in any minimum but the start. A hop's end may fall further. A single hop may be undone, so these aren't the activation energies of diffusion. Climbing-image nudged elastic bands (NEBs) ran towards the likeliest neighbouring minima. A saddle was sought at each hump, and any that converged was relaxed down both sides, until saddles, or NEBs with no hump, joined the two ends, or a few rounds had run. The lowest hops found are given, with each sort of end in turn. Rates are from harmonic transition-state theory with quantum modes and no thermal expansion, times Skodje and Truhlar's tunnelling factor for a parabolic barrier. A prefactor is one saddle's rate divided by exp(−barrier/kT), so it includes the zero-point energy, which the barrier leaves out. Every method's rate has r²SCAN's prefactor, in which any other mode within 15 cm⁻¹ of zero counts as 15. The modes are the whole cell's, at the lower cutoff. Structures and charges are r²SCAN's. A way that was still unjoined after a few rounds of NEBs was dropped, unless those put it under every joined hop, in which case more were run. In, Ga and Zn count as bonded to O, F or N within 2.65, 2.35 and 2.5 Å, and to Cl within 0.35 more. Two anions are bonded within 2.1 Å, or 2.3 with Cl. A metal's count of O leaves out an added O₂. Its bond to O is broken or made if it passes that length by 0.15 Å on both sides.", "film's_making": "The film is modelled by 7 cubic, periodic and stoichiometric cells of 153 atoms, with no surface and no hydrogen of their own. A learned potential cooled each from a melt, at 30 K/ps from 1,900 to 700 K, at no pressure. Most compositions were cooled more slowly, but those like this one then tend to crystallise. 3 more of this film's cells were dropped for beginning to crystallise. r²SCAN relaxed the cells to zero pressure, though a cube keeps a shear stress of about 1 GPa, and aged them: it put a vacancy (neutral, and +2) or a proton at each O, or a hydride beside each metal atom, relaxed, undid that and relaxed again, and kept any form that was over 0.04 eV lower with no O–O or metal–metal bond. A wider search can still find lower ones. A sputtered or ALD film isn't made so, and its structure may differ.", "known_errors": "At 14 sites of seven such defects in two compositions, r²SCAN's search was repeated with about twice the starts and paths. Two, of F and Cl in an O's place, found lower starts and hadn't ended. Of the others' 14 lowest barriers, eight stayed within 0.05 eV, and six fell, by 3 to 23%, so a lower hop is often missed. Converged again in cells four times as large, in r²SCAN at the lower cutoff, 13 barriers moved by 0.06 eV (root mean square; 4% of their mean), and one of them by about 20%. Another, which moves 26 atoms, didn't converge there. At the same structures, 94 r²SCAN barriers, none of them O₂'s, differed in VASP by 0.05 eV (root mean square; 4% of their mean), and the oxide ion's by 9%. Against the RPA at the same structures, 131 barriers of F, Cl, N₂ and the oxide ion differed by 8% in r²SCAN, 4% in HSE06, 5% in DD-PBE0 and 14% in HISS (root mean squares, over their mean of 1.3 eV). These defects' prefactors weren't tested, and nor was the harmonic approximation.", "lab_check": "We know of no measured barrier or rate that is surely this defect's, so these values are unchecked.", "cell": {"atoms": "In18 Zn54 O81", "side_Å": 12.36, "film's_density_g/cm³": 6.03}, "site": "cell 4, site 100 (InZn3), an O that was chosen at random, apart from its cell's others", "charges": [{"charge": "+1", "start": {"it_is": "a chloride ion", "its_anions": [{"atom": "Cl", "its_metals_(and_how_many_O_each_has)": "Zn at 2.35 Å (3 O), Zn at 2.44 Å (4 O), Zn at 2.54 Å (3 O), In at 2.81 Å (5 O)", "Bader_charge_e": -0.66}]}, "search": "18 relaxations at neighbouring places, 8 NEBs and 8 saddles, some of which may be the same", "hops": [{"hop": "Cl moves to another place", "its_move_Å": 2.17, "its_metals": {"kept": "Zn2", "lost": "InZn", "gained": "InZn2"}, "from_its_site_at_the_start_and_the_end_Å": [0.4, 2.4], "an_O_ends_within_1_Å_of_where_it_was": true, "saddles_on_the_way": 1, "film's_change": {"furthest_move": "O by 2.65 Å", "move_over_0.5_Å": "4 O, 1 Cl and 2 Zn", "bonds_broken": "4 Zn–O", "bonds_made": "5 Zn–O"}, "saddle": {"its_unstable_mode_moves_most": "O", "its_anions": [{"atom": "Cl", "its_metals_(and_how_many_O_each_has)": "Zn at 2.24 Å (4 O), Zn at 2.39 Å (4 O)", "Bader_charge_e": -0.66}], "moving_O's_metals": "Zn at 1.98 Å (4 O), In at 2.04 Å (5 O), In at 2.21 Å (6 O)", "atoms_within_3.5_Å_of_the_moving_O_xyz": "O 0.00 0.00 0.00; Zn -0.02 -0.91 1.76; In 0.10 1.80 -0.95; In -0.96 -1.56 -1.23; O -1.14 0.45 -2.27; O -1.25 -2.12 0.94; Cl 1.49 0.88 2.21; O 0.97 -2.24 -1.91; Zn 2.14 -0.65 -2.19; Zn -2.65 1.50 -1.43; O 1.57 -1.90 2.45; O -3.40 0.69 0.24", "imaginary_wavenumber_cm⁻¹": 69}, "end": {"it_is": "a chloride ion", "its_anions": [{"atom": "Cl", "its_metals_(and_how_many_O_each_has)": "Zn at 2.30 Å (4 O), Zn at 2.46 Å (4 O), Zn at 2.62 Å (3 O), Zn at 2.79 Å (4 O), In at 2.94 Å (5 O)", "Bader_charge_e": -0.68}]}, "end_over_the_start_eV": {"r²SCAN": 1.31, "HSE06": 1.38, "DD-PBE0": 1.39, "HISS": 1.65, "HSE06, relaxed": 1.38}, "barrier_eV": {"r²SCAN": 2.61, "HSE06": 2.69, "DD-PBE0": 2.69, "HISS": 2.93, "HSE06, relaxed": 2.68}, "barrier's_range_across_methods": {"eV": 0.33, "percent_of_their_mean": 12}, "zero-point_change_eV": -0.04, "rates": {"100 °C": {"prefactor_THz": 130.0, "log10_of_the_rate_per_second": {"r²SCAN": -21.1, "HSE06": -22.2, "DD-PBE0": -22.3, "HISS": -25.5, "HSE06, relaxed": -22.1}, "range_in_decades": 4.4}, "250 °C": {"prefactor_THz": 120.0, "log10_of_the_rate_per_second": {"r²SCAN": -11.0, "HSE06": -11.8, "DD-PBE0": -11.9, "HISS": -14.2, "HSE06, relaxed": -11.8}, "range_in_decades": 3.2}, "400 °C": {"prefactor_THz": 110.0, "log10_of_the_rate_per_second": {"r²SCAN": -5.5, "HSE06": -6.1, "DD-PBE0": -6.1, "HISS": -7.9, "HSE06, relaxed": -6.0}, "range_in_decades": 2.5}}}], "barriers_of_the_other_hops_that_were_found,_in_r²SCAN_at_the_lower_cutoff_eV": [3.27], "notes": ["r²SCAN's search also met a minimum 0.15 eV under the start, with the defect 2.9 Å away and 7 of the atoms moved by over 0.5 Å."]}], "note_on_the_runs": "A run of rough relaxations has up to four, with the time of all and the steps of the longest.", "run_times": ["rough r²SCAN relaxations of a search, in our DFT code, 5 runs (153 atoms): 264 to 516 s each on 4 vCPUs (AMD EPYC).", "rough r²SCAN bands, with their saddles and descents, in our DFT code, 8 runs (153 atoms): 156 to 4,414 s each on 4 vCPUs (AMD EPYC, Intel Xeon).", "r²SCAN saddle search and single point, in our DFT code (153 atoms): 369 s on 8 vCPUs (Intel Xeon).", "single points in HSE06, DD-PBE0, HISS, with the search for lower states, in our DFT code, 2 runs (153 atoms): 36 to 37 s each on one H100.", "HSE06 saddle search and single point, in our DFT code (153 atoms): 26 s on one H100.", "r²SCAN relaxation and single point, in our DFT code (153 atoms): 309 s on 8 vCPUs (Intel Xeon).", "HSE06 relaxation and single point, in our DFT code (153 atoms): 19 s on one H100.", "the whole cell's rough r²SCAN force constants, by finite differences, in our DFT code, 2 runs (153 atoms): 155 to 169 s each on one H100."]}